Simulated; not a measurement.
{"material": "Fd-3m La₂Zr₂O₇(110) on I-42d ZnSnSb₂(110)", "family": "junctions of semiconductors and insulators", "design": {"substrate": "ZnSnSb2", "film": "La2Zr2O7", "fit": 1}, "method": "One abrupt interface between two stoichiometric slabs in vacuum, at 0 K, with the film strained to the substrate. Indices are on the axes of each space group's standard setting. Each crystal was relaxed beforehand in r²SCAN+rVV10 in VASP. The learned potential PET-MAD ranked its faces and endings, and with D3 chose the arrangement, and but for magnetic metals and some other magnets set the film's thinning and inner displacements and each slab's far face, which DFT holds as they are. r²SCAN+rVV10 in our DFT code (PAW, 480 eV, dipole correction) relaxed up to 6 Å on each side of the interface, and the same atoms of each slab alone, for up to three pairs of endings. The values are those of the pair with the highest work of separation less the cost of its two cuts, which is the potential's less what the bare slabs gain in DFT. Band edges are those of the unstrained bulk crystals in HSE06, plus any spin–orbit shift from r²SCAN in VASP, lined up by the atoms' potentials in each slab's middle, and followed to the interface along any field there.", "check_against_measurements": {"summary": "The valence offsets were compared with published measurements on 103 pairs, whatever face was measured, and the conduction offsets on 40, many of them derived from measured gaps. They were 0.91 and 0.93 eV off (root mean square). Half of the valence offsets were within 0.38 eV, but 19 missed by over 1 eV, and the worst by 3.9 eV. Sorted afterwards, those with a face that is said to be made neutral by a partly filled plane, or with a warning of a field, did no better than predicting no change, and those with a gap of over 6 eV were about 1.2 eV off. The work and the dipole are unchecked. About a fifth of the library was added after this comparison: most of its magnets, ordered alloys and semimetals, every crystal of over 24 atoms, and those with Pr, Nd or a noble gas.", "properties": {"valence offset": {"bar": "missed, with a mean error in a change of 0.92 eV, against a bar of 0.35 and 1.76 for predicting no change", "least_change_taken_as_resolved": "0.95 eV"}, "conduction offset": {"bar": "missed, with a mean error in a change of 0.70 eV, against a bar of 0.35 and 1.42 for predicting no change", "least_change_taken_as_resolved": "0.95 eV"}}}, "known_limit": "Our DFT code often warns that a k-mesh, which is shifted off Γ, lacks the crystal's symmetry. For 107 bulk crystals with that warning, the HSE06 gaps were within 0.1 eV of VASP's. Its effect on the slabs is untested.", "warnings": ["Nothing tests how far the two crystals would react in time, or whether this interface could be grown. Other faces, endings or oxygen contents can give very different values."], "caution": "Some of these results are doubtful; see the notes after them.", "substrate": {"formula": "ZnSnSb2", "space_group": "I-42d", "lattice_lengths_A": [6.287, 6.287, 12.616], "face": "(110)", "cells_in_the_ending": 1, "outer_planes_before_relaxing": "ZnSnSb₂, ZnSnSb₂ at 2.3 Å", "on_the_relaxed_bare_face": "each element's outermost atom lies at a depth of 0.0 Å for Sb, 0.8 Å for Sn and 0.8 Å for Zn", "hse06_gap_eV": 0.36, "r2scan_rvv10_gap_without_spin_orbit_coupling_eV": 0.23, "spin_orbit_coupling_included": true, "bare_ionisation_energy_eV": 4.6, "bare_electron_affinity_eV": 4.24}, "film": {"formula": "La2Zr2O7", "space_group": "Fd-3m", "lattice_lengths_A": [10.784, 10.784, 10.784], "face": "(110)", "cells_in_the_ending": 1, "outer_planes_before_relaxing": "O₂, LaZr at 0.3 Å, O₂ at 0.7 Å, La₂Zr₂O₆ at 2.2 Å (the cut goes through a plane of O₄, and leaves it partly filled, with O₂)", "on_the_relaxed_bare_face": "each element's outermost atom lies at a depth of 0.0 Å for O, 0.2 Å for La and 0.3 Å for Zr", "note": "The lattice lengths are the unstrained crystal's, and the bare levels the strained film's.", "hse06_gap_eV": 5.55, "r2scan_rvv10_gap_without_spin_orbit_coupling_eV": 4.49, "spin_orbit_coupling_included": true, "bare_ionisation_energy_eV": 6.65, "bare_electron_affinity_eV": 1.1}, "fit": "2 cells of La₂Zr₂O₇(110) on 3 of ZnSnSb₂(110), with [1-10] along [1-11], in 168.3 Å² and 340 atoms; the film is strained by +1.3% and +1.0% in the plane and −0.7% along its normal", "values": {"valence_offset_eV": -3.57, "conduction_offset_eV": 1.62, "work_of_separation_J_per_m2": 0.54, "shortest_distance_across_A": 2.01, "interface_dipole_eV": -1.53, "alignment": "straddling (type I), with the lower conduction edge in ZnSnSb₂ and the higher valence edge in ZnSnSb₂"}, "standard_errors": {}, "definitions": {"valence_offset_eV": "The film's valence edge less the substrate's.", "conduction_offset_eV": "The film's conduction edge less the substrate's.", "work_of_separation_J_per_m2": "The energy to part the interface into two relaxed slabs, with the film still strained.", "shortest_distance_across_A": "The shortest distance between an atom of the substrate and one of the film.", "interface_dipole_eV": "How far joining raises the film's levels against the substrate's, from where a common vacuum level puts them."}, "search": ["the learned potential PET-MAD, with D3's dispersion, relaxed 32 placings, and has a work of separation of 0.50 J/m² for this one", "ZnSnSb₂ ends, before relaxing and in one cell of its face, in ZnSnSb₂, ZnSnSb₂ at 2.3 Å", "La₂Zr₂O₇ ends, before relaxing and in one cell of its face, in O₂, LaZr at 0.3 Å, O₂ at 0.7 Å, La₂Zr₂O₆ at 2.2 Å (the cut goes through a plane of O₄, and leaves it partly filled, with O₂)"], "other_endings": [], "bonding": "shortest distance across 2.01 Å (O–Zn, the film's atom first); contacts within 1.17 times their covalent radii and 0.7 Å of both atoms' shortest: O–Zn 1.2 per nm² at 2.01–2.09 Å, O–Sn 1.2 per nm² at 2.07–2.20 Å, O–Sb 0.6 per nm² at 2.07 Å, Zr–Sb 0.6 per nm² at 3.03 Å, La–Sb 2.4 per nm² at 3.45–3.88 Å, La–Sn 0.6 per nm² at 3.99 Å", "structure": {"cell_A": [[7.717, 0.0, 0.0], [-0.068, 21.803, 0.0], [0.0, 0.0, 56.0]], "symbols": "Sb Zn Sn Sb Sb Zn Sn Sb Sb Zn Sn Sb Sb Zn Sn Sb Sb Zn Sn Sb Sb Zn Sn Sb Sb Zn Sn Sb Sb Zn Sn Sb Sb Zn Sn Sb Sb Zn Sn Sb Sb Zn Sn Sb Sb Zn Sn Sb Sb Zn Sn Sb Sb Zn Sn Sb Sb Zn Sn Sb Sb Zn Sn Sb Sb Zn Sn Sb Sb Zn Sn Sb Sb Zn Sn Sb Sb Zn Sn Sb Sb Zn Sn Sb Sb Zn Sn Sb Sb Zn Sn Sb Sb Zn Sn Sb Sb Zn Sn Sb Sb Zn Sn Sb Sb Zn Sn Sb Sb Zn Sn Sb Sb Zn Sn Sb Sb Zn Sn Sb O O La Zr O O La La Zr Zr O O O O O O O O O O La La Zr Zr O O O O La La Zr Zr O O O O O O O O O O La La Zr Zr O O O O La La Zr Zr O O O O O O O O O O La La Zr Zr O O O O La La Zr Zr O O O O O O O O O O La La Zr Zr O O O O La La Zr Zr O O O O O O O O La Zr O O O O La Zr O O La La Zr Zr O O O O O O O O O O La La Zr Zr O O O O La La Zr Zr O O O O O O O O O O La La Zr Zr O O O O La La Zr Zr O O O O O O O O O O La La Zr Zr O O O O La La Zr Zr O O O O O O O O O O La La Zr Zr O O O O La La Zr Zr O O O O O O O O La Zr O O", "substrate_atoms": 120, "positions_from_the_learned_potential_A": [[3.66, 2.76, 7.36], [0.83, 7.48, 8.12], [6.1, 3.93, 8.11], [6.26, 6.55, 7.31], [2.65, 6.46, 9.7], [0.02, 21.74, 9.66], [2.55, 3.64, 9.8], [7.66, 2.57, 9.96], [6.33, 6.27, 11.89], [6.42, 3.63, 12.03], [3.86, 0.0, 12.03], [3.92, 2.82, 12.15], [0.06, 2.82, 14.13], [2.56, 3.63, 14.25], [0.0, 0.0, 14.25], [2.48, 6.26, 14.37], [3.78, 2.63, 16.36], [1.26, 7.27, 16.48], [6.42, 3.63, 16.48], [6.48, 6.46, 16.59], [2.62, 6.46, 18.58], [0.0, 0.0, 18.7], [2.56, 3.63, 18.7], [7.64, 2.63, 18.82], [6.34, 6.26, 20.8], [6.42, 3.63, 20.92], [3.86, 0.0, 20.92], [3.92, 2.82, 21.04], [0.1, 2.83, 22.92], [2.6, 3.58, 23.21], [0.01, 0.0, 23.14], [2.49, 6.24, 23.29], [3.81, 2.58, 25.36], [3.9, 21.68, 25.64], [6.4, 3.67, 25.22], [6.57, 6.48, 25.47], [2.32, 6.78, 27.85], [7.09, 21.3, 27.04], [2.41, 4.06, 27.35], [0.43, 2.13, 26.7], [1.07, 10.03, 7.36], [5.95, 14.74, 8.12], [3.5, 11.2, 8.11], [3.66, 13.82, 7.31], [0.05, 13.73, 9.7], [5.21, 7.2, 9.66], [7.67, 10.91, 9.8], [5.06, 9.84, 9.96], [3.74, 13.54, 11.89], [3.82, 10.9, 12.03], [1.26, 7.27, 12.03], [1.32, 10.09, 12.15], [5.18, 10.09, 14.13], [7.68, 10.9, 14.25], [5.12, 7.27, 14.25], [7.61, 13.53, 14.37], [1.19, 9.9, 16.36], [6.39, 14.54, 16.48], [3.82, 10.9, 16.48], [3.88, 13.72, 16.59], [0.03, 13.72, 18.58], [5.12, 7.27, 18.7], [7.68, 10.9, 18.7], [5.05, 9.9, 18.82], [3.75, 13.53, 20.8], [3.82, 10.9, 20.92], [1.26, 7.27, 20.92], [1.32, 10.09, 21.04], [5.17, 10.09, 23.0], [7.63, 10.93, 23.06], [5.13, 7.26, 23.15], [7.58, 13.54, 23.25], [1.18, 9.93, 25.08], [1.4, 7.35, 25.45], [3.81, 10.89, 25.34], [3.8, 13.73, 25.54], [7.57, 13.72, 27.19], [4.67, 7.38, 27.03], [0.13, 10.72, 27.59], [5.09, 9.9, 27.65], [6.19, 17.3, 7.36], [3.43, 0.21, 8.12], [0.91, 18.47, 8.11], [1.07, 21.08, 7.31], [5.17, 21.0, 9.7], [2.61, 14.47, 9.66], [5.08, 18.18, 9.8], [2.47, 17.11, 9.96], [1.14, 20.8, 11.89], [1.23, 18.17, 12.03], [6.39, 14.54, 12.03], [6.45, 17.36, 12.15], [2.59, 17.36, 14.13], [5.09, 18.17, 14.25], [2.53, 14.54, 14.25], [5.01, 20.8, 14.37], [6.31, 17.16, 16.36], [3.79, 21.8, 16.48], [1.23, 18.17, 16.48], [1.29, 20.99, 16.59], [5.15, 20.99, 18.58], [2.53, 14.54, 18.7], [5.09, 18.17, 18.7], [2.45, 17.16, 18.82], [1.15, 20.8, 20.8], [1.23, 18.17, 20.92], [6.39, 14.54, 20.92], [6.45, 17.36, 21.04], [2.6, 17.34, 23.0], [5.08, 18.21, 23.13], [2.51, 14.54, 23.15], [4.99, 20.85, 23.31], [6.23, 17.31, 25.29], [6.21, 14.74, 25.17], [1.24, 18.03, 25.38], [1.35, 20.87, 25.43], [4.8, 20.67, 27.89], [2.33, 14.81, 27.54], [5.25, 17.82, 27.96], [2.39, 17.38, 27.82], [6.93, 14.26, 48.67], [2.62, 14.27, 48.69], [4.79, 12.81, 48.44], [0.93, 13.15, 48.36], [2.48, 0.71, 48.13], [7.16, 0.71, 48.14], [2.87, 15.7, 46.69], [6.68, 15.7, 46.69], [2.74, 21.34, 46.51], [6.78, 21.34, 46.51], [4.78, 14.14, 46.66], [0.91, 16.89, 46.53], [0.9, 20.45, 46.54], [4.82, 0.17, 46.72], [0.93, 13.85, 46.54], [4.77, 17.21, 46.63], [2.57, 0.76, 44.99], [3.21, 19.77, 45.22], [6.31, 19.77, 45.22], [7.07, 0.76, 44.99], [0.91, 18.44, 44.9], [4.78, 13.08, 44.65], [0.92, 13.08, 44.63], [4.77, 18.34, 44.88], [7.02, 14.32, 44.39], [6.36, 17.08, 44.36], [3.18, 17.08, 44.37], [2.54, 14.32, 44.39], [6.69, 21.15, 42.84], [2.83, 21.16, 42.84], [6.7, 15.7, 42.84], [2.85, 15.71, 42.84], [0.9, 19.81, 42.84], [4.82, 0.7, 42.84], [4.78, 14.84, 42.84], [0.92, 16.57, 42.84], [4.76, 19.31, 42.84], [0.93, 12.1, 42.84], [6.37, 17.07, 41.27], [7.05, 14.34, 41.27], [2.52, 14.34, 41.27], [3.17, 17.07, 41.27], [4.78, 12.98, 40.95], [0.91, 18.43, 40.94], [4.77, 18.43, 40.95], [0.93, 12.98, 40.95], [3.17, 19.79, 40.62], [2.56, 0.72, 40.62], [7.08, 0.72, 40.62], [6.36, 19.79, 40.62], [2.85, 15.7, 39.05], [6.7, 15.71, 39.05], [2.83, 21.16, 39.05], [6.69, 21.16, 39.05], [4.78, 14.35, 39.05], [0.91, 17.06, 39.05], [0.9, 20.29, 39.05], [4.82, 0.22, 39.06], [0.92, 13.86, 39.05], [4.77, 17.55, 39.05], [2.56, 0.72, 37.48], [3.17, 19.79, 37.48], [6.36, 19.79, 37.48], [7.08, 0.72, 37.48], [0.91, 18.43, 37.16], [4.78, 12.98, 37.16], [0.92, 12.98, 37.16], [4.77, 18.43, 37.16], [7.04, 14.34, 36.84], [6.37, 17.07, 36.83], [3.17, 17.07, 36.83], [2.52, 14.34, 36.83], [6.69, 21.15, 35.26], [2.83, 21.16, 35.26], [6.7, 15.7, 35.26], [2.85, 15.71, 35.26], [0.9, 19.81, 35.26], [4.82, 0.7, 35.26], [4.78, 14.84, 35.26], [0.92, 16.57, 35.27], [4.76, 19.31, 35.26], [0.93, 12.1, 35.26], [6.35, 17.06, 33.71], [7.03, 14.32, 33.71], [2.54, 14.33, 33.69], [3.16, 17.09, 33.74], [4.79, 13.09, 33.42], [0.94, 18.46, 33.21], [4.75, 18.35, 33.27], [0.92, 13.09, 33.44], [3.22, 19.77, 32.9], [2.56, 0.74, 33.11], [7.09, 0.73, 33.12], [6.31, 19.76, 32.92], [2.86, 15.73, 31.39], [6.63, 15.81, 31.4], [2.76, 21.35, 31.56], [6.76, 21.3, 31.63], [4.83, 14.17, 31.42], [0.9, 16.89, 31.59], [0.9, 20.44, 31.58], [4.84, 0.25, 31.48], [0.92, 13.87, 31.5], [4.74, 17.22, 31.52], [2.41, 0.8, 30.06], [7.18, 0.74, 30.06], [4.81, 12.7, 29.6], [1.04, 12.94, 29.74], [6.92, 14.19, 29.11], [2.75, 14.18, 29.37], [6.96, 3.36, 48.67], [2.66, 3.37, 48.69], [4.82, 1.91, 48.44], [0.96, 2.25, 48.36], [2.45, 11.61, 48.13], [7.13, 11.61, 48.14], [2.9, 4.8, 46.69], [6.72, 4.8, 46.69], [2.77, 10.44, 46.51], [6.81, 10.44, 46.51], [4.81, 3.23, 46.66], [0.95, 5.99, 46.53], [0.93, 9.55, 46.54], [4.79, 11.07, 46.72], [0.96, 2.95, 46.54], [4.81, 6.31, 46.63], [2.54, 11.67, 44.99], [3.25, 8.87, 45.22], [6.34, 8.87, 45.22], [7.04, 11.66, 44.99], [0.94, 7.54, 44.9], [4.81, 2.18, 44.65], [0.96, 2.18, 44.63], [4.8, 7.44, 44.88], [7.06, 3.42, 44.39], [6.39, 6.18, 44.36], [3.22, 6.17, 44.37], [2.57, 3.42, 44.39], [6.72, 10.25, 42.84], [2.86, 10.26, 42.84], [6.74, 4.8, 42.84], [2.88, 4.81, 42.84], [0.94, 8.9, 42.84], [4.79, 11.61, 42.84], [4.81, 3.94, 42.84], [0.95, 5.67, 42.84], [4.8, 8.41, 42.84], [0.96, 1.2, 42.84], [6.4, 6.17, 41.27], [7.08, 3.44, 41.27], [2.55, 3.44, 41.27], [3.21, 6.17, 41.27], [4.82, 2.08, 40.95], [0.94, 7.53, 40.94], [4.8, 7.53, 40.95], [0.96, 2.08, 40.95], [3.2, 8.89, 40.62], [2.52, 11.62, 40.62], [7.05, 11.62, 40.62], [6.39, 8.89, 40.62], [2.88, 4.8, 39.05], [6.74, 4.81, 39.05], [2.86, 10.25, 39.05], [6.72, 10.26, 39.05], [4.81, 3.45, 39.05], [0.95, 6.15, 39.05], [0.93, 9.39, 39.05], [4.79, 11.12, 39.06], [0.96, 2.96, 39.05], [4.8, 6.65, 39.05], [2.52, 11.62, 37.48], [3.21, 8.89, 37.48], [6.39, 8.89, 37.48], [7.05, 11.62, 37.48], [0.94, 7.53, 37.16], [4.82, 2.08, 37.16], [0.96, 2.08, 37.16], [4.8, 7.53, 37.16], [7.08, 3.44, 36.84], [6.4, 6.17, 36.83], [3.21, 6.17, 36.83], [2.55, 3.44, 36.83], [6.72, 10.25, 35.26], [2.86, 10.26, 35.26], [6.74, 4.8, 35.26], [2.88, 4.81, 35.26], [0.94, 8.9, 35.26], [4.79, 11.61, 35.26], [4.81, 3.94, 35.26], [0.95, 5.67, 35.27], [4.8, 8.41, 35.26], [0.96, 1.2, 35.26], [6.39, 6.18, 33.76], [7.06, 3.42, 33.69], [2.56, 3.41, 33.75], [3.21, 6.16, 33.71], [4.77, 2.16, 33.4], [0.92, 7.51, 33.25], [4.8, 7.43, 33.27], [0.97, 2.18, 33.43], [3.23, 8.86, 32.95], [2.53, 11.65, 33.11], [7.03, 11.64, 33.16], [6.36, 8.86, 32.97], [2.92, 4.91, 31.37], [6.7, 4.79, 31.49], [2.8, 10.37, 31.65], [6.8, 10.4, 31.67], [4.72, 3.29, 31.46], [0.93, 6.02, 31.59], [0.93, 9.53, 31.58], [4.79, 11.03, 31.46], [1.05, 3.01, 31.53], [4.82, 6.36, 31.5], [2.51, 11.59, 30.04], [7.11, 11.73, 30.19], [4.97, 1.91, 29.59], [0.87, 2.18, 29.73], [6.85, 3.37, 29.6], [2.73, 3.4, 29.26]], "relaxed_positions_A": [[3.66, 2.76, 7.36], [0.83, 7.48, 8.12], [6.1, 3.93, 8.11], [6.26, 6.55, 7.31], [2.65, 6.46, 9.7], [0.02, 21.74, 9.66], [2.55, 3.64, 9.8], [7.66, 2.57, 9.96], [6.33, 6.27, 11.89], [6.42, 3.63, 12.03], [3.86, 0.0, 12.03], [3.92, 2.82, 12.15], [0.06, 2.82, 14.13], [2.56, 3.63, 14.25], [0.0, 0.0, 14.25], [2.48, 6.26, 14.37], [3.78, 2.63, 16.36], [1.26, 7.27, 16.48], [6.42, 3.63, 16.48], [6.48, 6.46, 16.59], [2.62, 6.46, 18.58], [0.0, 0.0, 18.7], [2.56, 3.63, 18.7], [7.64, 2.63, 18.82], [6.34, 6.26, 20.8], [6.42, 3.63, 20.92], [3.86, 0.0, 20.92], [3.92, 2.82, 21.04], [0.12, 2.78, 22.89], [2.61, 3.55, 23.21], [0.03, -0.03, 23.21], [2.48, 6.22, 23.3], [3.8, 2.47, 25.35], [3.85, 21.49, 25.71], [6.37, 3.6, 25.13], [6.56, 6.4, 25.46], [2.31, 6.81, 27.91], [7.23, 21.56, 27.7], [2.47, 4.14, 27.19], [0.58, 2.14, 26.5], [1.07, 10.03, 7.36], [5.95, 14.74, 8.12], [3.5, 11.2, 8.11], [3.66, 13.82, 7.31], [0.05, 13.73, 9.7], [5.21, 7.2, 9.66], [7.67, 10.91, 9.8], [5.06, 9.84, 9.96], [3.74, 13.54, 11.89], [3.82, 10.9, 12.03], [1.26, 7.27, 12.03], [1.32, 10.09, 12.15], [5.18, 10.09, 14.13], [7.68, 10.9, 14.25], [5.12, 7.27, 14.25], [7.61, 13.53, 14.37], [1.19, 9.9, 16.36], [6.39, 14.54, 16.48], [3.82, 10.9, 16.48], [3.88, 13.72, 16.59], [0.03, 13.72, 18.58], [5.12, 7.27, 18.7], [7.68, 10.9, 18.7], [5.05, 9.9, 18.82], [3.75, 13.53, 20.8], [3.82, 10.9, 20.92], [1.26, 7.27, 20.92], [1.32, 10.09, 21.04], [5.15, 10.07, 23.03], [7.64, 10.88, 23.13], [5.13, 7.24, 23.16], [7.6, 13.5, 23.24], [1.14, 9.87, 25.25], [1.39, 7.27, 25.48], [3.76, 10.9, 25.33], [3.81, 13.74, 25.46], [7.57, 13.92, 27.07], [4.66, 7.21, 26.98], [-0.41, 11.04, 27.34], [4.84, 9.76, 27.69], [6.19, 17.3, 7.36], [3.43, 0.21, 8.12], [0.91, 18.47, 8.11], [1.07, 21.08, 7.31], [5.17, 21.0, 9.7], [2.61, 14.47, 9.66], [5.08, 18.18, 9.8], [2.47, 17.11, 9.96], [1.14, 20.8, 11.89], [1.23, 18.17, 12.03], [6.39, 14.54, 12.03], [6.45, 17.36, 12.15], [2.59, 17.36, 14.13], [5.09, 18.17, 14.25], [2.53, 14.54, 14.25], [5.01, 20.8, 14.37], [6.31, 17.16, 16.36], [3.79, 21.8, 16.48], [1.23, 18.17, 16.48], [1.29, 20.99, 16.59], [5.15, 20.99, 18.58], [2.53, 14.54, 18.7], [5.09, 18.17, 18.7], [2.45, 17.16, 18.82], [1.15, 20.8, 20.8], [1.23, 18.17, 20.92], [6.39, 14.54, 20.92], [6.45, 17.36, 21.04], [2.58, 17.39, 23.03], [5.07, 18.26, 23.09], [2.49, 14.58, 23.1], [4.98, 20.88, 23.34], [6.19, 17.35, 25.25], [6.15, 14.82, 24.98], [1.19, 18.09, 25.4], [1.25, 20.91, 25.64], [4.85, 20.55, 27.97], [2.43, 14.95, 27.36], [5.29, 17.71, 27.97], [2.34, 17.45, 27.89], [7.09, 14.26, 48.44], [2.78, 14.27, 48.45], [4.95, 12.8, 48.21], [1.08, 13.15, 48.13], [2.64, 0.71, 47.9], [7.32, 0.7, 47.91], [3.02, 15.69, 46.45], [6.84, 15.69, 46.45], [2.89, 21.33, 46.27], [6.93, 21.33, 46.28], [4.93, 14.13, 46.42], [1.07, 16.88, 46.3], [1.05, 20.44, 46.3], [4.98, 0.16, 46.49], [1.09, 13.84, 46.31], [4.93, 17.2, 46.39], [2.73, 0.76, 44.75], [3.37, 19.77, 44.98], [6.47, 19.77, 44.98], [7.23, 0.75, 44.75], [1.06, 18.43, 44.66], [4.93, 13.08, 44.41], [1.08, 13.07, 44.4], [4.92, 18.33, 44.64], [7.18, 14.32, 44.16], [6.51, 17.07, 44.13], [3.34, 17.07, 44.13], [2.69, 14.32, 44.15], [6.84, 21.15, 42.6], [2.98, 21.15, 42.6], [6.86, 15.7, 42.6], [3.0, 15.7, 42.6], [1.06, 19.8, 42.6], [4.98, 0.7, 42.6], [4.93, 14.83, 42.6], [1.07, 16.56, 42.61], [4.92, 19.3, 42.6], [1.08, 12.09, 42.6], [6.52, 17.06, 41.03], [7.2, 14.33, 41.03], [2.67, 14.33, 41.03], [3.33, 17.06, 41.03], [4.94, 12.97, 40.71], [1.06, 18.42, 40.71], [4.92, 18.42, 40.71], [1.08, 12.97, 40.71], [3.32, 19.78, 40.39], [2.71, 0.71, 40.39], [7.24, 0.71, 40.38], [6.52, 19.78, 40.38], [3.0, 15.7, 38.82], [6.86, 15.7, 38.82], [2.99, 21.15, 38.81], [6.84, 21.15, 38.81], [4.93, 14.35, 38.82], [1.07, 17.05, 38.81], [1.06, 20.28, 38.81], [4.98, 0.21, 38.82], [1.08, 13.85, 38.82], [4.92, 17.54, 38.81], [2.71, 0.71, 37.25], [3.33, 19.78, 37.25], [6.51, 19.78, 37.25], [7.24, 0.71, 37.24], [1.06, 18.42, 36.92], [4.94, 12.97, 36.92], [1.08, 12.97, 36.92], [4.92, 18.42, 36.92], [7.2, 14.33, 36.6], [6.52, 17.07, 36.6], [3.33, 17.06, 36.6], [2.67, 14.33, 36.6], [6.84, 21.15, 35.03], [2.98, 21.15, 35.03], [6.86, 15.7, 35.03], [3.0, 15.7, 35.03], [1.06, 19.8, 35.03], [4.98, 0.7, 35.03], [4.93, 14.83, 35.02], [1.07, 16.56, 35.03], [4.92, 19.3, 35.03], [1.08, 12.09, 35.03], [6.51, 17.05, 33.48], [7.19, 14.3, 33.49], [2.69, 14.33, 33.44], [3.31, 17.07, 33.49], [4.97, 13.07, 33.16], [1.08, 18.46, 32.99], [4.9, 18.36, 33.05], [1.09, 13.07, 33.22], [3.38, 19.77, 32.69], [2.73, 0.72, 32.86], [7.27, 0.72, 32.83], [6.48, 19.75, 32.67], [3.03, 15.78, 31.22], [6.77, 15.82, 31.15], [2.94, 21.31, 31.31], [6.91, 21.26, 31.36], [4.94, 14.21, 31.18], [1.04, 16.87, 31.39], [1.08, 20.43, 31.36], [5.02, 0.32, 31.27], [1.02, 13.82, 31.27], [4.89, 17.24, 31.29], [2.59, 0.82, 29.86], [7.46, 0.52, 29.64], [4.81, 12.78, 29.35], [1.2, 12.99, 29.53], [7.03, 14.11, 29.06], [2.86, 14.17, 29.16], [7.12, 3.36, 48.44], [2.81, 3.37, 48.45], [4.98, 1.9, 48.21], [1.12, 2.24, 48.13], [2.6, 11.61, 47.9], [7.28, 11.6, 47.91], [3.06, 4.79, 46.45], [6.87, 4.79, 46.45], [2.93, 10.43, 46.27], [6.97, 10.43, 46.28], [4.97, 3.23, 46.42], [1.1, 5.98, 46.3], [1.09, 9.54, 46.3], [4.95, 11.07, 46.49], [1.12, 2.94, 46.31], [4.96, 6.3, 46.39], [2.69, 11.66, 44.75], [3.4, 8.86, 44.98], [6.5, 8.86, 44.98], [7.19, 11.66, 44.75], [1.1, 7.53, 44.66], [4.97, 2.17, 44.41], [1.11, 2.17, 44.4], [4.96, 7.43, 44.64], [7.21, 3.41, 44.16], [6.55, 6.17, 44.13], [3.37, 6.17, 44.13], [2.73, 3.41, 44.15], [6.88, 10.25, 42.6], [3.02, 10.25, 42.6], [6.89, 4.79, 42.6], [3.04, 4.8, 42.6], [1.09, 8.9, 42.6], [4.95, 11.6, 42.6], [4.97, 3.93, 42.6], [1.11, 5.66, 42.61], [4.96, 8.4, 42.6], [1.12, 1.19, 42.6], [6.56, 6.16, 41.03], [7.24, 3.43, 41.03], [2.71, 3.43, 41.03], [3.36, 6.16, 41.03], [4.97, 2.07, 40.71], [1.1, 7.52, 40.71], [4.96, 7.52, 40.71], [1.12, 2.07, 40.71], [3.36, 8.88, 40.39], [2.68, 11.61, 40.39], [7.21, 11.61, 40.38], [6.55, 8.88, 40.38], [3.04, 4.79, 38.82], [6.89, 4.8, 38.82], [3.02, 10.25, 38.81], [6.88, 10.25, 38.81], [4.97, 3.44, 38.82], [1.1, 6.15, 38.81], [1.09, 9.38, 38.81], [4.95, 11.11, 38.82], [1.11, 2.95, 38.82], [4.96, 6.64, 38.81], [2.68, 11.61, 37.25], [3.36, 8.88, 37.25], [6.55, 8.88, 37.25], [7.2, 11.61, 37.24], [1.1, 7.52, 36.92], [4.97, 2.07, 36.92], [1.11, 2.07, 36.92], [4.96, 7.52, 36.92], [7.23, 3.43, 36.6], [6.56, 6.16, 36.6], [3.36, 6.16, 36.6], [2.71, 3.43, 36.6], [6.88, 10.25, 35.03], [3.02, 10.25, 35.03], [6.89, 4.79, 35.03], [3.04, 4.8, 35.03], [1.09, 8.9, 35.03], [4.95, 11.6, 35.03], [4.97, 3.93, 35.02], [1.11, 5.66, 35.03], [4.96, 8.4, 35.03], [1.12, 1.19, 35.03], [6.56, 6.2, 33.52], [7.22, 3.41, 33.46], [2.71, 3.42, 33.5], [3.34, 6.18, 33.47], [4.94, 2.13, 33.15], [1.09, 7.48, 33.02], [4.95, 7.41, 33.01], [1.13, 2.15, 33.19], [3.43, 8.87, 32.71], [2.72, 11.65, 32.86], [7.23, 11.63, 32.81], [6.5, 8.87, 32.63], [3.04, 4.87, 31.19], [6.84, 4.76, 31.24], [3.0, 10.36, 31.4], [6.98, 10.34, 31.35], [4.83, 3.31, 31.22], [1.05, 6.01, 31.37], [1.13, 9.55, 31.36], [5.0, 11.15, 31.17], [1.17, 3.01, 31.31], [4.97, 6.36, 31.27], [2.63, 11.59, 29.78], [7.46, 11.34, 29.51], [4.92, 1.91, 29.36], [1.01, 2.16, 29.5], [6.95, 3.24, 29.42], [2.83, 3.38, 29.08]], "largest_force_eV_per_A": 0.101}, "notes_on_the_results": {"warnings": ["r²SCAN all but closes ZnSnSb₂'s gap, so its edges are less sure.", "La₂Zr₂O₇'s bare levels, and so the dipole, are those of its partly filled plane, and may be far from a real surface's. So may the line-up, where the crystals hardly bond.", "The joined cell has rearranged, moving an atom of Sb in ZnSnSb₂ by 1.5 Å, and another search could end elsewhere."]}, "run_times": ["structure search with the learned potential PET-MAD and D3 (340 atoms): 1,128 s on 16 vCPUs (AMD EPYC).", "r²SCAN+rVV10 potentials and edges of a bulk crystal in our DFT code, 2 runs (8 to 22 atoms): 9 to 10 s each on 16 vCPUs (AMD EPYC).", "HSE06 band edges of a bulk crystal in our DFT code (8 atoms): 34 s on 16 vCPUs (Intel Xeon).", "HSE06 band edges of a bulk crystal in our DFT code (22 atoms): 13 s on 60 vCPUs (AMD EPYC).", "r²SCAN+rVV10 relaxation of a slab in our DFT code, 2 runs (340 atoms): 3,966 to 4,016 s each on 60 vCPUs (Intel Xeon).", "r²SCAN+rVV10 single point of a slab in our DFT code (340 atoms): 1,046 s on 60 vCPUs (Intel Xeon).", "r²SCAN+rVV10 relaxation of a slab in our DFT code, 2 runs (120 to 220 atoms): 440 to 525 s each on 16 vCPUs (Intel Xeon).", "r²SCAN+rVV10 single point of a slab in our DFT code, 2 runs (120 to 220 atoms): 513 to 576 s each on 16 vCPUs (Intel Xeon)."]}